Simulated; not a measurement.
{"property": "segregation of a dopant, solute or vacancy to a planar fault", "host": "Nb", "host_structure": "bcc", "fault": "top of the slip by 1/2[1 -1 1] on (1 1 0)", "guest": "Cd on a site of Nb", "series": ["Guests on sites of Nb at the top of the slip by 1/2[1 -1 1] on (1 1 0) in bcc Nb"], "definition": "A segregation energy is that of the cell with the guest at a site, less that with it at the reference, 10.6 Å from the fault's middle. A negative one means that the fault binds the guest. The crystal has slipped by 0.50 of the vector, where its energy is highest, so a negative one lowers the barrier to slip.", "method": "r²SCAN, with plane waves and PAW, in a fixed periodic cell of 108 sites, in which the faults lie 21 Å apart and the guest 9.3 Å from its images. The learned potential PET-MAD, which knows no charge, relaxed 15 starts, with the guest or its neighbours pushed off each site. r²SCAN relaxed every atom, from each ideal site, keeping each start's symmetry, with each atomic plane's centre held sideways. The plane waves faded out smoothly about a cutoff of 390 eV, with Gaussian smearing of 0.2 eV, and energies are taken to zero width. It was relaxed on 4×3×1 k-points, and its energy is on 7×6×2 (generalised). The DFT code's search for lower electronic states ran on each final structure, on the coarser mesh, and included magnetic ones. PBEsol and RPBE repeated the main sites as single points on r²SCAN's structures, at 300 and 300 eV. The structures were scaled by 0.991 for PBEsol and 1.008 for RPBE, which brings the pure host to that functional's own volume. There is no spin–orbit coupling, and no vibration or temperature. Neighbours are listed out to 3.49 Å, or to 1.22 times the nearest one's distance if that is more.", "known_errors": "These segregation energies haven't been checked against measurements. Wider or longer cells, or denser k-meshes, moved the energies of ten substitutional solutes in nonmagnetic elemental metals by 0.005 eV (5%) on average, and at most by 0.02. Larger cells weren't tried in compounds. A search with three times the starts and no symmetry changed one of 13 cases drawn at random, none of them an interstitial, by over 0.01 eV. That was Ni in TiN, by 0.06, which can leave its site in several directions. A metal's expansion is an estimate, corrected by the finer mesh's stress and a guessed stiffness, and can differ by 0.05 Å from its relaxed structure's.", "segregation_energy_on_the_site_nearest_the_fault's_middle_eV": {"r2SCAN": 0.081, "PBEsol": 0.057, "RPBE": 0.046}, "agreement": "The methods agree on the sign. They span 0.035, or 57% of their mean size.", "sites": [{"height_ang": -1.25, "segregation_energy_eV": {"r2SCAN": 0.081, "PBEsol": 0.057, "RPBE": 0.046}, "r2SCAN": {"without_the_guest": {"neighbours_ang": "4 Nb at 2.861, 2 Nb at 2.868, 2 Nb at 2.882, 2 Nb at 3.304, 2 Nb at 3.310", "bader_charge_e": -0.02}, "neighbours_ang": "1 Nb at 2.887, 1 Nb at 2.892, 2 Nb at 2.942, 3 Nb at 2.949, 1 Nb at 2.963, 1 Nb at 3.211, 1 Nb at 3.226, 2 Nb at 3.255", "move_off_the_site_ang": 0.08, "bader_charge_e": -0.75, "segregation_on_the_coarser_mesh_eV": 0.079}}, {"height_ang": -3.6, "segregation_energy_eV": {"r2SCAN": 0.157, "PBEsol": 0.153, "RPBE": 0.143}, "r2SCAN": {"without_the_guest": {"neighbours_ang": "2 Nb at 2.846, 4 Nb at 2.861, 2 Nb at 2.868, 2 Nb at 3.291, 2 Nb at 3.304, 2 Nb at 3.310", "bader_charge_e": 0.02}, "neighbours_ang": "2 Nb at 2.923, 1 Nb at 2.929, 2 Nb at 2.936, 3 Nb at 2.946, 1 Nb at 3.272, 3 Nb at 3.284, 1 Nb at 3.288, 1 Nb at 3.295", "move_off_the_site_ang": 0.01, "bader_charge_e": -0.76, "segregation_on_the_coarser_mesh_eV": 0.159}}, {"height_ang": -5.91, "segregation_energy_eV": {"r2SCAN": 0.085}, "r2SCAN": {"without_the_guest": {"neighbours_ang": "2 Nb at 2.846, 6 Nb at 2.862, 2 Nb at 3.291, 4 Nb at 3.305", "bader_charge_e": 0.01}, "neighbours_ang": "3 Nb at 2.934, 5 Nb at 2.939, 2 Nb at 3.287, 2 Nb at 3.292, 2 Nb at 3.298", "move_off_the_site_ang": 0.02, "bader_charge_e": -0.8, "segregation_on_the_coarser_mesh_eV": 0.079}}, {"height_ang": -8.25, "segregation_energy_eV": {"r2SCAN": -0.006}, "r2SCAN": {"without_the_guest": {"neighbours_ang": "8 Nb at 2.862, 6 Nb at 3.305", "bader_charge_e": 0.0}, "neighbours_ang": "7 Nb at 2.944, 1 Nb at 2.949, 2 Nb at 3.286, 4 Nb at 3.296", "move_off_the_site_ang": 0.0, "bader_charge_e": -0.8, "segregation_on_the_coarser_mesh_eV": 0.002}}, {"height_ang": -10.59, "role": "the reference", "stands_at_eV": 0.0, "r2SCAN": {"without_the_guest": {"neighbours_ang": "8 Nb at 2.861, 6 Nb at 3.304", "bader_charge_e": 0.0}, "neighbours_ang": "6 Nb at 2.943, 2 Nb at 2.946, 6 Nb at 3.290", "move_off_the_site_ang": 0.0, "bader_charge_e": -0.8}}], "change_in_the_fault's_energy_for_each_percent_of_those_sites_mJ_per_m2": {"about": "It's an estimate for dilute guests spread at random, with no segregation. One part sums the energies on the 6 atomic planes of Nb nearest the fault, and is uncertain by about 0.7, from the reference alone. The other is from the fault's own stress, as each per cent changes the lattice by +0.033%, taken as alike along all axes.", "r2SCAN": 14.1, "its_parts": {"from_the_sites": 13.4, "from_the_lattice": 0.6}}, "relaxation_volume_at_the_reference_from_the_cell's_pressure_r2SCAN_ang3": 1.8, "clean_fault_r2SCAN": {"energy_mJ_per_m2": 670, "expansion_along_the_normal_ang": 0.15, "volume_for_each_site_ang3": 18.16}, "perfect_crystal_r2SCAN": {"space_group": "Im-3m (229)", "unstrained_cell_to_which_the_indices_refer": {"a_ang": 3.304, "b_ang": 3.304, "c_ang": 3.304, "alpha": 90.0, "beta": 90.0, "gamma": 90.0}, "bulk_modulus_at_fixed_shape_and_sites_GPa": 174}, "structures_r2SCAN": {"about": "The atoms are those nearest the guest, in Å from it, with z along the fault's normal.", "cell_ang": [[7.629, -5.395, 0.0], [1.907, 10.79, 0.0], [-1.431, 0.0, 21.181]], "at_a_height_of_-1.25_ang": ["Cd 0.000 0.000 0.000", "Nb -1.008 -1.354 -2.343", "Nb 1.006 1.376 -2.336", "Nb 1.436 0.061 2.565", "Nb -1.440 -0.023 2.567", "Nb 0.952 -2.787 0.102", "Nb -2.947 0.077 0.082", "Nb 2.948 -0.060 0.074", "Nb -0.948 2.804 0.116", "Nb -1.899 -2.588 0.076", "Nb 1.894 2.611 0.079", "Nb -1.907 1.368 -2.256", "Nb 1.913 -1.353 -2.260", "Nb -0.485 -2.708 2.613", "Nb 0.481 2.738 2.620", "Nb 2.367 -2.640 2.593", "Nb -2.379 2.660 2.600", "Nb 0.001 0.009 -4.589", "Nb -0.007 -4.027 -2.240", "Nb 0.003 4.052 -2.237", "Nb 3.831 1.347 -2.276", "Nb -3.842 -1.326 -2.271", "Nb -3.811 2.710 0.096", "Nb -4.293 0.011 2.597", "Nb -3.331 -2.726 2.582", "Nb 3.344 2.741 2.581", "Nb 0.476 -1.319 4.926", "Nb -0.487 1.345 4.929"], "at_the_reference": ["Cd 0.000 0.000 0.000", "Nb 0.982 1.382 -2.404", "Nb -0.982 -1.382 2.404", "Nb -0.974 2.779 -0.001", "Nb 0.974 -2.779 0.001", "Nb 2.945 0.001 -0.002", "Nb -2.945 -0.001 0.002", "Nb 0.987 1.383 2.406", "Nb -0.987 -1.383 -2.406", "Nb 1.901 2.682 -0.002", "Nb -1.901 -2.682 0.002", "Nb -1.897 1.346 2.327", "Nb 1.897 -1.346 -2.327", "Nb -1.897 1.345 -2.330", "Nb 1.897 -1.345 2.330", "Nb 3.814 1.342 2.341", "Nb -3.814 -1.342 -2.341", "Nb 3.815 -2.697 0.000", "Nb -0.002 4.045 2.340", "Nb -0.002 4.042 -2.345", "Nb 0.002 -4.042 2.345", "Nb 0.002 -4.045 -2.340", "Nb 3.816 1.344 -2.343", "Nb -3.816 -1.344 2.343", "Nb 0.002 -0.001 -4.680", "Nb -0.002 0.001 4.680"]}, "run_times": ["r²SCAN relaxation of the perfect crystal, in the DFT code (1 atoms): 10 s on 8 vCPUs (AMD EPYC).", "r²SCAN single points of the perfect crystal, in the DFT code (9 atoms): 92 s on 8 vCPUs (AMD EPYC).", "r²SCAN relaxations and single points along a slip, in the DFT code (9 atoms): 544 s on 16 vCPUs (AMD EPYC).", "a search of a guest's sites and forms on the learned potential PET-MAD (108 atoms): 23 s on 16 vCPUs (Intel Xeon).", "r²SCAN runs of the wide cell without a guest, in the DFT code, 2 runs (108 atoms): 233 to 439 s each on 16 vCPUs (AMD EPYC, Intel Xeon).", "r²SCAN relaxation and single point of a guest at one site, in the DFT code, 5 runs (108 atoms): 1,128 to 2,241 s each on 16 vCPUs (AMD EPYC, Intel Xeon).", "PBEsol search for the perfect crystal's volume, in the DFT code (1 atoms): 4 s on 8 vCPUs (AMD EPYC).", "PBEsol single points on r²SCAN's structures, in the DFT code, 3 runs (108 atoms): 493 to 650 s each on 16 vCPUs (AMD EPYC 9755, Intel Xeon).", "RPBE search for the perfect crystal's volume, in the DFT code (1 atoms): 4 s on 8 vCPUs (AMD EPYC).", "RPBE single points on r²SCAN's structures, in the DFT code, 3 runs (108 atoms): 643 to 798 s each on 16 vCPUs (AMD EPYC 9755, Intel Xeon)."]}